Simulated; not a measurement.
{"material": "P-3m1 MgCl₂(0001) on P6₃mc InN(0001)A", "family": "junctions of semiconductors and insulators", "design": {"substrate": "InN", "film": "MgCl2", "fit": 1}, "method": "One abrupt interface between two stoichiometric slabs in vacuum, at 0 K, with the film strained to the substrate. Indices are on the axes of each space group's standard setting. Each crystal was relaxed beforehand in r²SCAN+rVV10 in VASP. The learned potential PET-MAD ranked its faces and endings, and with D3 chose the arrangement, and but for magnetic metals and some other magnets set the film's thinning and inner displacements and each slab's far face, which DFT holds as they are. r²SCAN+rVV10 in our DFT code (PAW, 480 eV, dipole correction) relaxed up to 6 Å on each side of the interface, and the same atoms of each slab alone, for up to three pairs of endings. The values are those of the pair with the highest work of separation less the cost of its two cuts, which is the potential's less what the bare slabs gain in DFT. Band edges are those of the unstrained bulk crystals in HSE06, plus any spin–orbit shift, lined up by the atoms' potentials in each slab's middle, and followed to the interface along any field there. The spin–orbit shifts of InN are HSE06's own, on that build. They're how far the whole zone's edges move, against the mean potential, when the coupling is turned on. A bare slab's levels follow its field only until a band edge reaches the Fermi level, but the dipole follows it all the way, as the joined cell's levels do.", "check_against_measurements": {"summary": "The valence offsets were compared with published measurements on 103 pairs, whatever face was measured, and the conduction offsets on 40, many of them derived from measured gaps. They were 0.91 and 0.93 eV off (root mean square). Half of the valence offsets were within 0.38 eV, but 19 missed by over 1 eV, and the worst by 3.9 eV. Sorted afterwards, those with a face that is said to be made neutral by a partly filled plane, or with a warning of a field, did no better than predicting no change, and those with a gap of over 6 eV were about 1.2 eV off. The work and the dipole are unchecked. About a fifth of the library was added after this comparison: most of its magnets, ordered alloys and semimetals, every crystal of over 24 atoms, and those with Pr, Nd or a noble gas.", "properties": {"valence offset": {"bar": "missed, with a mean error in a change of 0.92 eV, against a bar of 0.35 and 1.76 for predicting no change", "least_change_taken_as_resolved": "0.95 eV"}, "conduction offset": {"bar": "missed, with a mean error in a change of 0.70 eV, against a bar of 0.35 and 1.42 for predicting no change", "least_change_taken_as_resolved": "0.95 eV"}}}, "warnings": ["Nothing tests how far the two crystals would react in time, or whether this interface could be grown. Other faces, endings or oxygen contents can give very different values."], "caution": "Some of these results are doubtful; see the notes after them.", "substrate": {"formula": "InN", "space_group": "P6_3mc", "lattice_lengths_A": [3.54, 3.54, 5.723], "face": "(0001)A", "cells_in_the_ending": 4, "outer_planes_before_relaxing": "N, In₄ at 2.2 Å, N₄ at 2.9 Å", "on_the_relaxed_bare_face": "each element's outermost atom lies at a depth of 0.0 Å for N and 1.2 Å for In", "hse06_gap_eV": 0.68, "r2scan_rvv10_gap_without_spin_orbit_coupling_eV": 0.04, "spin_orbit_coupling_included": true, "bare_ionisation_energy_eV": null, "bare_electron_affinity_eV": null}, "film": {"formula": "MgCl2", "space_group": "P-3m1", "lattice_lengths_A": [3.615, 3.615, 5.845], "face": "(0001)", "cells_in_the_ending": 1, "outer_planes_before_relaxing": "Cl, Mg at 1.4 Å, Cl at 2.7 Å", "on_the_relaxed_bare_face": "each element's outermost atom lies at a depth of 0.0 Å for Cl and 1.4 Å for Mg", "note": "The lattice lengths are the unstrained crystal's, and the bare levels the strained film's.", "hse06_gap_eV": 7.0, "r2scan_rvv10_gap_without_spin_orbit_coupling_eV": 6.38, "spin_orbit_coupling_included": false, "bare_ionisation_energy_eV": 8.92, "bare_electron_affinity_eV": 1.92}, "fit": "4 cells of MgCl₂(0001) on 4 of InN(0001)A, with [2-1-10] along [11-20], in 43.4 Å² and 112 atoms; the film is strained by −2.1% and −2.1% in the plane and +2.8% along its normal", "values": {"valence_offset_eV": -1.43, "conduction_offset_eV": 4.89, "work_of_separation_J_per_m2": 0.07, "shortest_distance_across_A": 2.08, "interface_dipole_eV": 1.19, "alignment": "straddling (type I), with the lower conduction edge in InN and the higher valence edge in InN"}, "standard_errors": {"valence_offset_eV": 0.06, "conduction_offset_eV": 0.06, "interface_dipole_eV": 0.06}, "definitions": {"valence_offset_eV": "The film's valence edge less the substrate's.", "conduction_offset_eV": "The film's conduction edge less the substrate's.", "work_of_separation_J_per_m2": "The energy to part the interface into two relaxed slabs, with the film still strained.", "shortest_distance_across_A": "The shortest distance between an atom of the substrate and one of the film.", "interface_dipole_eV": "How far joining raises the film's levels against the substrate's, from where a common vacuum level puts them.", "standard_errors": "Rough allowances for tied endings, a field in a slab, charge in r²SCAN's bands or a semimetal's gap on the k-mesh. They aren't statistical, and leave out the method's own error."}, "search": ["the learned potential PET-MAD, with D3's dispersion, relaxed 32 placings of 2 pairs of endings, and has a work of separation of −0.11 J/m² for this one", "InN(0001)A is made neutral by a partly filled outer plane, and ends, before relaxing and in 4 cells of its face, in N, In₄ at 2.2 Å, N₄ at 2.9 Å", "MgCl₂ ends, before relaxing and in one cell of its face, in Cl, Mg at 1.4 Å, Cl at 2.7 Å"], "other_endings": ["in the same DFT with InN ending in In₃, N₄ at 0.7 Å, In₄ at 2.9 Å, which ranks 0.07 J/m² behind: valence offset −4.19 eV, conduction offset +2.13 eV, dipole −0.26 eV and work of separation 0.29 J/m², with Cl–In nearest across (its joined cell's furthest atom, of Mg, moved 2.05 Å; less sure, for a field in a slab, next to no gap in the joined cell, states deep in a bare slab's gap, a rearranged joined cell and a rearranged bare slab)"], "bonding": "shortest distance across 2.08 Å (Mg–N, the film's atom first); contacts within 1.17 times their covalent radii and 0.7 Å of both atoms' shortest: Mg–N 2.3 per nm² at 2.08 Å", "structure": {"cell_A": [[7.081, 0.0, 0.0], [-3.54, 6.132, 0.0], [0.0, 0.0, 57.6]], "symbols": "N N N In In In In N N N N In In In In N N N N In In In In N N N N In In In In N N N N In In In In N N N N In In In In N N N N In In In In N N N N In In In In N Cl Mg Cl Cl Mg Cl Cl Mg Cl Cl Mg Cl Cl Mg Cl Cl Mg Cl Cl Mg Cl Cl Mg Cl Cl Mg Cl Cl Mg Cl Cl Mg Cl Cl Mg Cl Cl Mg Cl Cl Mg Cl Cl Mg Cl Cl Mg Cl", "substrate_atoms": 64, "positions_from_the_learned_potential_A": [[1.8, 5.08, 6.98], [3.54, 2.08, 6.97], [-1.8, 5.09, 6.98], [5.12, 0.9, 7.59], [3.54, 4.08, 7.56], [1.97, 0.91, 7.59], [-0.0, 4.3, 7.59], [5.32, 1.03, 9.75], [3.54, 4.09, 9.78], [1.76, 1.03, 9.75], [0.0, 4.07, 9.75], [1.79, 5.1, 10.43], [3.54, 2.06, 10.43], [-1.79, 5.1, 10.43], [0.0, 2.04, 10.45], [1.77, 5.11, 12.6], [3.54, 2.04, 12.6], [-1.77, 5.11, 12.6], [-0.0, 2.04, 12.6], [5.31, 1.02, 13.29], [3.54, 4.09, 13.29], [1.77, 1.02, 13.29], [-0.0, 4.09, 13.29], [5.31, 1.02, 15.46], [3.54, 4.09, 15.46], [1.77, 1.02, 15.46], [-0.0, 4.09, 15.46], [1.77, 5.11, 16.15], [3.54, 2.04, 16.15], [-1.77, 5.11, 16.15], [-0.0, 2.04, 16.15], [1.77, 5.11, 18.32], [3.54, 2.04, 18.32], [-1.77, 5.11, 18.32], [-0.0, 2.04, 18.32], [5.31, 1.02, 19.01], [3.54, 4.09, 19.01], [1.77, 1.02, 19.01], [-0.0, 4.09, 19.01], [5.31, 1.02, 21.18], [3.54, 4.09, 21.18], [1.77, 1.02, 21.18], [-0.0, 4.09, 21.18], [1.77, 5.11, 21.87], [3.54, 2.04, 21.87], [-1.77, 5.11, 21.87], [-0.0, 2.04, 21.87], [1.76, 5.12, 24.06], [3.51, 2.07, 24.1], [-1.72, 5.09, 24.13], [-0.01, 2.06, 24.06], [5.3, 1.03, 24.63], [3.53, 4.12, 24.65], [1.74, 1.02, 24.65], [0.06, 4.06, 24.76], [5.24, 1.07, 26.8], [3.54, 4.15, 26.92], [1.72, 1.0, 26.92], [0.14, 4.02, 27.08], [1.85, 5.24, 27.65], [3.48, 2.09, 27.2], [-1.68, 5.07, 27.3], [-0.06, 1.93, 27.65], [6.41, 0.4, 29.26], [0.31, 6.04, 50.63], [3.85, 1.95, 49.22], [5.62, 0.93, 47.83], [0.31, 6.04, 44.74], [3.85, 1.96, 43.34], [5.62, 0.93, 41.94], [0.31, 6.04, 38.73], [3.85, 1.96, 37.33], [5.62, 0.93, 35.93], [-1.49, 4.98, 32.98], [2.09, 0.92, 31.69], [0.1, 5.99, 30.12], [-3.23, 6.04, 50.63], [0.3, 1.95, 49.22], [2.08, 0.93, 47.83], [-3.23, 6.04, 44.74], [0.31, 1.96, 43.34], [2.08, 0.93, 41.94], [-3.23, 6.04, 38.73], [0.31, 1.96, 37.33], [2.08, 0.93, 35.93], [2.06, 5.08, 32.76], [5.58, 0.89, 31.15], [-2.82, 5.75, 29.94], [2.08, 2.97, 50.63], [2.08, 5.02, 49.22], [3.85, 3.99, 47.83], [2.08, 2.98, 44.74], [2.08, 5.02, 43.34], [3.85, 4.0, 41.94], [2.08, 2.98, 38.73], [2.08, 5.02, 37.33], [3.85, 4.0, 35.93], [0.19, 1.85, 32.76], [0.25, 3.97, 31.59], [2.03, 2.94, 30.1], [-1.46, 2.97, 50.63], [-1.47, 5.02, 49.22], [0.31, 3.99, 47.83], [-1.46, 2.98, 44.74], [-1.46, 5.02, 43.34], [0.31, 4.0, 41.94], [-1.46, 2.98, 38.73], [-1.46, 5.02, 37.33], [0.31, 4.0, 35.93], [3.9, 1.87, 32.9], [3.82, 3.91, 31.68], [-1.57, 3.09, 30.12]], "relaxed_positions_A": [[1.8, 5.08, 6.98], [3.54, 2.08, 6.97], [-1.8, 5.09, 6.98], [5.12, 0.9, 7.59], [3.54, 4.08, 7.56], [1.97, 0.91, 7.59], [-0.0, 4.3, 7.59], [5.32, 1.03, 9.75], [3.54, 4.09, 9.78], [1.76, 1.03, 9.75], [0.0, 4.07, 9.75], [1.79, 5.1, 10.43], [3.54, 2.06, 10.43], [-1.79, 5.1, 10.43], [0.0, 2.04, 10.45], [1.77, 5.11, 12.6], [3.54, 2.04, 12.6], [-1.77, 5.11, 12.6], [0.0, 2.04, 12.6], [5.31, 1.02, 13.29], [3.54, 4.09, 13.29], [1.77, 1.02, 13.29], [0.0, 4.09, 13.29], [5.31, 1.02, 15.46], [3.54, 4.09, 15.46], [1.77, 1.02, 15.46], [0.0, 4.09, 15.46], [1.77, 5.11, 16.15], [3.54, 2.04, 16.15], [-1.77, 5.11, 16.15], [0.0, 2.04, 16.15], [1.77, 5.11, 18.32], [3.54, 2.04, 18.32], [-1.77, 5.11, 18.32], [0.0, 2.04, 18.32], [5.31, 1.02, 19.01], [3.54, 4.09, 19.01], [1.77, 1.02, 19.01], [0.0, 4.09, 19.01], [5.31, 1.02, 21.18], [3.54, 4.09, 21.18], [1.77, 1.02, 21.18], [0.0, 4.09, 21.18], [1.77, 5.11, 21.87], [3.54, 2.04, 21.87], [-1.77, 5.11, 21.87], [0.0, 2.04, 21.87], [1.8, 5.03, 24.02], [3.51, 2.07, 24.02], [-1.74, 5.1, 24.14], [0.09, 2.07, 24.02], [5.34, 1.01, 24.45], [3.55, 4.06, 24.82], [1.8, 1.03, 24.82], [0.05, 4.06, 24.82], [5.36, 1.0, 26.46], [3.55, 4.03, 27.09], [1.83, 1.05, 27.09], [0.09, 4.04, 27.09], [1.83, 5.3, 27.68], [3.8, 1.9, 27.69], [-1.72, 5.09, 27.47], [-0.13, 1.91, 27.68], [5.41, 0.98, 29.01], [0.29, 5.98, 51.33], [3.83, 1.89, 49.92], [5.6, 0.87, 48.53], [0.29, 5.99, 45.43], [3.83, 1.9, 44.04], [5.6, 0.88, 42.64], [0.29, 5.99, 39.42], [3.83, 1.9, 38.03], [5.6, 0.88, 36.63], [-1.53, 4.99, 33.68], [2.02, 0.9, 32.29], [-0.0, 5.84, 30.75], [-3.25, 5.98, 51.33], [0.29, 1.89, 49.92], [2.06, 0.87, 48.53], [-3.25, 5.99, 45.43], [0.29, 1.9, 44.04], [2.06, 0.88, 42.64], [-3.25, 5.99, 39.42], [0.29, 1.9, 38.03], [2.06, 0.88, 36.63], [2.04, 5.07, 33.44], [5.51, 0.92, 31.08], [-3.1, 5.9, 30.69], [2.06, 2.92, 51.33], [2.06, 4.96, 49.92], [3.83, 3.94, 48.53], [2.06, 2.92, 45.43], [2.06, 4.96, 44.04], [3.83, 3.94, 42.64], [2.06, 2.92, 39.42], [2.06, 4.96, 38.03], [3.83, 3.94, 36.63], [0.19, 1.87, 33.44], [0.26, 3.96, 32.34], [2.03, 2.94, 30.67], [-1.48, 2.92, 51.33], [-1.48, 4.96, 49.92], [0.29, 3.94, 48.53], [-1.48, 2.92, 45.43], [-1.48, 4.96, 44.04], [0.29, 3.94, 42.64], [-1.48, 2.92, 39.42], [-1.48, 4.96, 38.03], [0.29, 3.94, 36.63], [3.91, 1.85, 33.38], [3.79, 3.97, 32.29], [-1.5, 3.24, 30.75]], "largest_force_eV_per_A": 0.058}, "notes_on_the_results": {"warnings": ["The slab of InN carries a field, by which its levels are put 0.37 eV lower at the interface than in its middle. The values are less sure for that.", "Alone, the slab of InN has states deep in its gap, as a face that isn't fully reconstructed does. Its bare levels, the dipole and the work may therefore be far from a real surface's, and so may the line-up where the crystals hardly bond.", "r²SCAN all but closes InN's gap, so its edges are less sure.", "The joined cell has next to no gap in r²SCAN, so the offsets depend on how the states there are filled.", "The joined cell has rearranged, moving an atom of N in InN by 2.1 Å and an atom of Cl in MgCl₂ by 2.4 Å, and another search could end elsewhere.", "Alone, the slab of InN has rearranged, moving an atom of N by 2.2 Å. Its bare levels are that slab's, and the work is measured against it.", "Alone, the slab of MgCl₂ has rearranged, moving an atom of Cl by 2.0 Å, much as in the joined cell. Its bare levels are that slab's, and the work is measured against it.", "The comparison with measurements had no search of the whole zone, and took every spin–orbit shift from r²SCAN, so it doesn't test how the edges of InN are found here."], "why_null": "Values of bare_ionisation_energy_eV and bare_electron_affinity_eV that aren't known to be sound are left out."}, "run_times": ["structure search with the learned potential PET-MAD and D3 (112 atoms): 237 s on 16 vCPUs (AMD EPYC).", "r²SCAN+rVV10 potentials and edges of a bulk crystal in our DFT code, 2 runs (3 to 4 atoms): 4 s each on 16 vCPUs (AMD EPYC).", "HSE06 band edges of a bulk crystal in our DFT code, 2 runs (3 to 4 atoms): 5 to 6 s each on 16 vCPUs (AMD EPYC).", "r²SCAN+rVV10 relaxation of a slab in our DFT code, 5 runs (48 to 112 atoms): 31 to 680 s each on 16 vCPUs (AMD EPYC).", "r²SCAN+rVV10 single point of a slab in our DFT code, 5 runs (48 to 112 atoms): 25 to 130 s each on 16 vCPUs (AMD EPYC).", "HSE06 band edges of InN, at listed points and over the zone, in our DFT code (4 atoms): 10 s on 16 vCPUs (AMD EPYC).", "HSE06 band edges of InN over the zone, without and with spin–orbit coupling, each started from r²SCAN, in our DFT code (4 atoms): 100 s on 16 vCPUs (Intel Xeon).", "HSE06 band edges of MgCl₂, at listed points and over the zone, in our DFT code (3 atoms): 11 s on 16 vCPUs (Intel Xeon)."]}